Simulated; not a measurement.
{"property": "local vibrational modes of a defect", "host": "α-Al₂O₃", "formula": "Al2O3", "defect": "C on a site of O paired with an interstitial Cu", "symbol": "C_O–Cu_i", "charge": "-1", "space_group_of_the_host": "R-3c", "series": ["Local modes of C on a site of O paired with another defect, in α-Al₂O₃", "Local modes of C_O–Cu_i in α-Al₂O₃, by charge", "Local modes of C_O–Cu_i(-1) across hosts"], "method": "Every value is calculated by DFT, and not measured, in the plane-wave PAW program VASP 6.6.1, and is in the meta-GGA r²SCAN unless it's under another method's name. The cell has 80 sites, on the lattice of r²SCAN in our DFT code, with one mean-value k-point, a cutoff of 500 eV and the PAW files Al, C_GW_new, Cu_GW and O_GW_new. Its charge has a uniform background, and its forces no correction for that. Each run began with a rough one in PBEsol, from neutral atoms, whose mismatch in charge can set off a BRMIX warning there. The form and spin that it starts from were the lowest at this charge in HSE06, in a search of many sites, shapes and spins in our DFT code, on an earlier build, in which this charge is stable for some Fermi levels. That leaves out states whose carrier spreads into the host's bands. Such a search misses a lower form in about 4% of cases. r²SCAN relaxed that start, and moved the light atom (C#1) by ±0.02 Å along three axes. The other force constants began as the perfect supercell's in r²SCAN, with guessed springs for new bonds. Those that a local mode needs were then calculated, by further moves along it, until at least 95% of it lay along calculated moves. That analysis is by our own code. To compare methods, the screened hybrid HSE06 and the GGAs PBEsol and RPBE were each set to relax the defect in that cell, and to move it there along the highest of those modes, up to three (only the highest of a degenerate set), allowing for a small change in their shape. All keep that one lattice. Each method's own would change its values. There is no dispersion term, spin–orbit coupling, temperature or zero-point expansion of the lattice.", "lab_check": "For modes of heavier atoms, r²SCAN passed a check against 45 measured lines in semiconductors, with none in an oxide. It found no mode for one. Its harmonic values of the rest were 2.0% off on average and 9% at worst, and its changes between defects in one host were 8% off, with the right sign in 269 of the 270 that were over 3%. HSE06 was about 2% off, and PBEsol and RPBE 3 to 4% too low. Over both H and heavier atoms, 45 isotope shifts were 4.6% off. Most of the measured lines were read in abstracts, reviews and tables, and no mode in a gap of the host's bands was among them.", "known_error": "In 95 defects in oxides, nitrides and other crystals with wide gaps, a cell of about twice this size changed local modes by 0.5% on average and 2.6% at most, but for one that relaxed otherwise. A 2×2×2 k-mesh changed those of about 120 defects by 0.2% on average and 3% at most. Harder PAW files at 950 eV changed 115 defects' modes by 0.5% on average and 7% at most. Moving every atom changed three defects' by at most 0.2%. A mode near a band's edge can count as local in one cell and not in another, and one can be missed if it's weakly localised, above all in a gap, or if it lies mostly on a displaced neighbour. Under 1,000 cm⁻¹ HSE06's values, which come from its forces, are now and then rough. ", "definitions": "A local mode here lies outside the perfect crystal's phonon bands (over 1% above their top, or in a gap and 2.5% clear of them), and has at least 30% of its kinetic energy on the light atoms and their neighbours. The defect's other atoms may have modes of their own, which are given apart, and only where they were calculated and lie over 2% above the bands. The point group is that of the atoms within about 3 Å of the defect, to 0.05 Å. Modes that it makes degenerate are given as one, at their mean, since the cell's shape and its k-points can split them, and can lower the point group too. Wavenumbers are harmonic unless they're called anharmonic, and are for each element's commonest isotope. Whether a mode shows in infrared absorption or Raman scattering isn't calculated. A light atom's force constants and own wavenumbers are with every other atom held, along its three principal axes, and aren't lines of a spectrum. Its quartiles are those of the wavenumbers among which its kinetic energy along that axis is shared once all atoms move. Inside the host's bands these are rough, since they rest mostly on the perfect crystal's force constants, and are no sharp lines. A small v is a vacancy.", "structure_in_r²SCAN": {"shape": "One C lies on a 4-fold site of O, with 4 Al at 1.86 to 1.95 Å and 1 Cu at 1.88 Å. One Cu lies between the sites, with 1 C at 1.88 Å, 5 O at 1.98 to 2.35 Å and 3 Al at 2.17 to 2.56 Å. Those two atoms are 1.88 Å apart.", "point_group": "C1", "atoms_Å": {"C#1": "0.000 0.000 0.000", "Al#2": "-1.672 -0.079 0.803", "Cu#3": "0.478 -1.423 1.131", "Al#4": "0.756 1.216 -1.233", "Al#5": "0.801 -1.412 -1.014", "Al#6": "0.709 1.212 1.353"}, "largest_force_left_eV/Å": 0.01}, "electrons_in_r²SCAN": {"net_spin_μB": 0, "least_gap_within_one_spin_at_the_k_point_eV": 3.99, "energies_of_other_net_spins_above_it_unrelaxed_eV": {"2 μB": 4.26}}, "top_of_the_host's_phonon_bands_in_r²SCAN": "877 cm⁻¹, from the force constants of a perfect cell of 190 sites. Those lack the long-range field of the longest longitudinal optical waves, which may lie higher, or in a gap. Without that field a gap among the optical bands can also close, and a mode in it then isn't listed.", "local_modes": [{"r²SCAN_wavenumber_cm⁻¹": 1033, "degeneracy": 1, "lies": "18% above the host's phonon bands", "shares_of_its_kinetic_energy": {"C#1": 0.82, "Al#2": 0.06, "Al#4": 0.04}, "moves_for_a_longest_of_1": {"C#1": "-0.59 -0.38 0.71", "Al#2": "0.16 0.01 -0.08", "Al#4": "0.07 0.09 -0.10", "Al#5": "0.03 -0.02 -0.05"}, "changes_of_bonds_with_those_moves": {"C#1–Al#2": -1.04, "C#1–Cu#3": -0.6, "C#1–Al#4": 1.1, "C#1–Al#5": 0.39}, "direction_of_C#1's_move": "45° from the c axis", "isotopes_in_r²SCAN": [{"change": "¹³C in place of ¹²C at C#1", "wavenumber_cm⁻¹": 1000, "shift_cm⁻¹": -33.1}], "by_method_cm⁻¹": {"r²SCAN": 1033, "HSE06": 1029, "PBEsol": 1019, "RPBE": 1031}, "methods'_range_as_%_of_their_mean": 1.3}, {"r²SCAN_wavenumber_cm⁻¹": 942, "degeneracy": 1, "lies": "7% above the host's phonon bands", "shares_of_its_kinetic_energy": {"C#1": 0.76, "Al#5": 0.06}, "moves_for_a_longest_of_1": {"C#1": "-0.34 0.92 0.18", "Al#2": "0.08 -0.03 -0.04", "Cu#3": "0.01 -0.04 0.04", "Al#4": "-0.02 -0.08 0.04", "Al#5": "0.07 -0.12 -0.12", "Al#6": "-0.01 -0.08 -0.05"}, "changes_of_bonds_with_those_moves": {"C#1–Al#2": -0.44, "C#1–Cu#3": 0.73, "C#1–Al#4": -0.42, "C#1–Al#5": 1.11, "C#1–Al#6": -0.66}, "direction_of_C#1's_move": "80° from the c axis", "isotopes_in_r²SCAN": [{"change": "¹³C in place of ¹²C at C#1", "wavenumber_cm⁻¹": 914, "shift_cm⁻¹": -27.4}], "by_method_cm⁻¹": {"r²SCAN": 942, "HSE06": 941, "PBEsol": 923, "RPBE": 928}, "methods'_range_as_%_of_their_mean": 2.1}], "light_atoms_in_r²SCAN": [{"atom": "C#1", "neighbours_Å": {"Al#2": 1.857, "Cu#3": 1.88, "Al#4": 1.889, "Al#5": 1.914, "Al#6": 1.95}, "principal_axes": [{"axis": "0.56 0.44 -0.70", "force_constant_eV/Å²": 40.7, "own_wavenumber_cm⁻¹": 960, "quartiles_cm⁻¹": [1030, 1030, 1030]}, {"axis": "0.40 -0.88 -0.24", "force_constant_eV/Å²": 32.9, "own_wavenumber_cm⁻¹": 864, "quartiles_cm⁻¹": [940, 940, 940]}, {"axis": "0.73 0.15 0.67", "force_constant_eV/Å²": 20.8, "own_wavenumber_cm⁻¹": 686, "quartiles_cm⁻¹": [550, 740, 800]}]}], "bonds_by_method_Å": {"mean from C#1 to Al#2, Al#4 and Al#5": {"r²SCAN": 1.887, "HSE06": 1.885, "PBEsol": 1.89, "RPBE": 1.886}}, "host_crystal": {"primitive_cell_Å": ["-4.7596 0.0000 0.0000", "2.3798 -4.1219 0.0000", "-2.3798 1.3740 4.3321"], "supercell_matrices": {"80 sites": [[-2, -2, 0], [-2, 0, 0], [0, 0, -2]]}}, "run_times": ["r²SCAN relaxation, force constants and local modes, in VASP, in the small cell (81 atoms): 1,915 s on 16 vCPUs (AMD EPYC).", "HSE06 relaxation and displacements, in VASP, in the small cell (81 atoms): 2,520 s on 16 vCPUs (AMD EPYC).", "PBEsol relaxation and displacements, in VASP, in the small cell (81 atoms): 382 s on 16 vCPUs (AMD EPYC).", "RPBE relaxation and displacements, in VASP, in the small cell (81 atoms): 408 s on 16 vCPUs (AMD EPYC).", "r²SCAN single point at another spin, in VASP, in the small cell (81 atoms): 188 s on 16 vCPUs (Intel Xeon)."]}